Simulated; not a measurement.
{"formula": "K3LuSb2", "space_group": "Ibam", "property": "phonon spectrum", "method": {"name": "harmonic phonons by finite displacements in r²SCAN+rVV10", "program": "The DFT code for the forces and phonopy 4.13 for the interpolation, with our own scripts for the force constants and sums", "known_error": "In our tests of r²SCAN on insulators without moments, the highest optical frequency at Γ, without any longitudinal shift, was typically 1.3% from the measured one (91 crystals) and the entropy at 298 K 1.2% (62), with nine in ten within about 6 and 4%, but one soft polar mode was 30% too low."}, "notes": ["The force constants are from frozen waves at 5 distinct wavevectors, on a superlattice that is at least 14 Å across.", "The LO–TO splitting is from Born charges and ε∞ found by perturbation theory with r²SCAN.", "The optical frequencies at Γ are without the shift of the longitudinal modes.", "The sums over the modes are given whether or not the crystal survives to each temperature, and leave out anharmonicity and thermal expansion.", "An instability between the calculated wavevectors could be missed, as could a weak one to a uniform strain.", "The Debye temperature is that of a Debye spectrum with the same mean frequency, and can lie far from the usual one, which rests on the sound waves.", "The dispersion's lines are in the reciprocal axes of the conventional cell, and run from Γ up to the wave that doubles the primitive cell. A point with * is interpolated, which is least sure for the lowest branches, and can make a real mode imaginary. At ζ = 0 the longitudinal modes have their shift for that direction.", "Wavevectors q are in the reciprocal axes of the conventional cell. After ≡ comes the shortest equivalent one.", "The values leave out spin–orbit coupling.", "The remaining notes are on the crystal's structure and ground state.", "The gap in r²SCAN+rVV10 is typically 20 to 30% too narrow, by our tests."], "caution": "Some of these results are doubtful; see the notes after them.", "structure": {"cell": {"a": 8.213, "b": 16.165, "c": 7.328}, "sites": [["K", "4a", 0, 0, 0.25], ["K", "8j", 0.2138, 0.315, 0], ["Lu", "4b", 0.5, 0, 0.25], ["Sb", "8j", 0.199, 0.6033, 0]], "relaxed_in": "r²SCAN+rVV10", "starting_structure": "a guess, made by putting other elements into another crystal's structure, and relaxing or resizing it with learned potentials"}, "values": {"has_imaginary_modes": null, "highest_frequency_cm-1": 167, "optical_frequencies_at_gamma_cm-1": [38, 48, 53, 56, 57, 57, 59, 63, 67, 80, 81, 82, 82, 83, 84, 87, 94, 106, 114, 116, 118, 122, 122, 124, 130, 130, 135, 141, 144, 145, 150, 153, 157], "highest_longitudinal_frequency_at_gamma_cm-1": 166, "frequencies_at_zone_boundary_cm-1": {"q = (1/2, 1/2, 0)": [13, 25, 28, 39, 50, 52, 56, 57, 58, 64, 64, 65, 74, 79, 81, 83, 85, 89, 92, 93, 106, 109, 114, 118, 121, 121, 124, 127, 129, 136, 137, 145, 151, 156, 158, 167], "q = (0, 0, 1) ≡ (0, 1, 0)": [20, 21, 41, 43, 48, 51, 52, 64, 65, 65, 65, 66, 67, 76, 83, 83, 85, 87, 88, 92, 105, 113, 114, 115, 117, 119, 120, 121, 130, 140, 144, 145, 152, 158, 160, 161], "q = (0, 1/2, 1/2)": [31, 31, 43, 43, 48, 48, 57, 57, 70, 70, 71, 71, 74, 74, 76, 76, 79, 79, 100, 100, 107, 107, 116, 116, 121, 121, 126, 126, 136, 136, 144, 144, 151, 151, 157, 157], "q = (1/2, 0, 1/2)": [35, 35, 41, 41, 45, 45, 56, 56, 63, 63, 69, 69, 73, 73, 76, 76, 87, 87, 99, 99, 107, 107, 120, 120, 125, 125, 127, 127, 135, 135, 143, 143, 151, 151, 155, 155]}, "dispersion_cm-1": {"(ζ, 0, 0)": {"ζ = 0": [0, 0, 0, 43, 48, 53, 56, 57, 57, 59, 63, 67, 81, 82, 82, 83, 84, 85, 87, 94, 106, 114, 116, 118, 122, 123, 124, 130, 130, 135, 141, 145, 150, 153, 157, 166], "ζ = 1/2*": [12, 25, 34, 38, 49, 50, 53, 54, 57, 65, 67, 69, 70, 77, 81, 87, 87, 89, 89, 94, 106, 110, 115, 118, 119, 121, 124, 126, 129, 136, 137, 145, 153, 154, 162, 163], "ζ = 1": [20, 21, 41, 43, 48, 51, 52, 64, 65, 65, 65, 66, 67, 76, 83, 83, 85, 87, 88, 92, 105, 113, 114, 115, 117, 119, 120, 121, 130, 140, 144, 145, 152, 158, 160, 161]}, "(0, ζ, 0)": {"ζ = 0": [0, 0, 0, 38, 48, 53, 57, 57, 57, 59, 63, 67, 80, 81, 82, 82, 84, 86, 87, 94, 106, 114, 116, 118, 122, 122, 130, 130, 135, 140, 141, 144, 145, 153, 157, 161], "ζ = 1/2*": [14, 15, 28, 44, 45, 50, 55, 55, 63, 64, 64, 66, 78, 78, 82, 82, 84, 87, 87, 93, 106, 114, 115, 118, 118, 121, 125, 125, 130, 141, 144, 145, 148, 155, 159, 161], "ζ = 1": [20, 21, 41, 43, 48, 51, 52, 64, 65, 65, 65, 66, 67, 76, 83, 83, 85, 87, 88, 92, 105, 113, 114, 115, 117, 119, 120, 121, 130, 140, 144, 145, 152, 158, 160, 161]}, "(0, 0, ζ)": {"ζ = 0": [0, 0, 0, 38, 48, 53, 56, 57, 57, 63, 67, 71, 80, 81, 82, 82, 83, 84, 87, 94, 106, 114, 116, 118, 122, 122, 124, 130, 135, 141, 144, 145, 150, 153, 157, 157], "ζ = 1/2*": [31, 33, 42, 45, 46, 49, 54, 62, 67, 70, 71, 72, 73, 74, 74, 75, 79, 80, 100, 101, 105, 110, 114, 115, 120, 124, 125, 126, 133, 138, 143, 145, 152, 152, 155, 157], "ζ = 1": [20, 21, 41, 43, 48, 51, 52, 64, 65, 65, 65, 66, 67, 76, 83, 83, 85, 87, 88, 92, 105, 113, 114, 115, 117, 119, 120, 121, 130, 140, 144, 145, 152, 158, 160, 161]}}, "density_of_states": {"bin_width_cm-1": 10, "percent_of_modes": [0, 1, 3, 4, 7, 7, 10, 10, 9, 4, 5, 9, 10, 6, 6, 9, 1]}, "mean_frequency_cm-1": 94, "mean_frequency_by_element_cm-1": {"K": 94, "Lu": 97, "Sb": 92}, "debye_temperature_of_the_mean_frequency_K": 181, "widest_gap_cm-1": 0, "zero_point_energy_meV_per_atom": 17.5, "vibrational_free_energy_meV_per_atom": {"50 K": 16, "100 K": 7, "200 K": -25, "298 K": -69, "600 K": -248, "1000 K": -545}, "vibrational_entropy_J_per_K_mol_atoms": {"50 K": 9.7, "100 K": 22.2, "200 K": 38.0, "298 K": 47.6, "600 K": 64.9, "1000 K": 77.6}, "isochoric_heat_capacity_J_per_K_mol_atoms": {"50 K": 14.2, "100 K": 21.1, "200 K": 23.9, "298 K": 24.4, "600 K": 24.8, "1000 K": 24.9}, "isochoric_specific_heat_at_298_K_J_per_g_K": 0.274, "mean_on_site_force_constant_N_per_m": {"K": 23, "Lu": 120, "Sb": 74}, "rms_displacement_along_one_axis_at_298_K_Å": null, "rms_displacement_along_one_axis_at_0_K_Å": null, "rms_displacement_by_axis_at_298_K_Å": null}, "ground_state": {"method": "r²SCAN+rVV10", "program": "dft", "energy_above_hull_meV_per_atom": 1, "magnetic_order": "none"}, "notes_on_the_results": {"notes": ["The zone's boundary is listed only where a wave doubles the cell. The softest mode there has 56% of its kinetic energy on K and 44% on Sb. K moves furthest.", "The spectrum has no gap wider than 6 cm⁻¹.", "A mode at Γ or on the zone's boundary is too soft, beside the calculation's noise, to be sure of its frequency or that it's real, so the displacements are unsettled and may be far off, and the sums at 50 to 200 K are less sure than the rest."]}, "run_times": {"this_property": ["r²SCAN+rVV10 single point, 49 runs: from 18 s (12 atoms, 64 k-points) to 1.8 min (24 atoms, 32 k-points) on 16 vCPUs (Intel Xeon), summing to 43 min.", "r²SCAN DFPT permittivity and Born charges with their ground state (12 atoms, 32 k-points, further k-points of its own for the field's response): 42 s on 16 vCPUs (Intel Xeon).", "phonopy, phonon spectrum and thermal properties from given force constants (12 atoms): 3 s on 4 vCPUs (AMD EPYC).", "phonopy, phonon density of states from given force constants (12 atoms): 2 s on 4 vCPUs (AMD EPYC).", "phonopy, phonon dispersion from given force constants (12 atoms): 2 s on 4 vCPUs (AMD EPYC).", "Together these used 12 vCPU-hours."]}}